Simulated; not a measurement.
{"formula": "CsAcO2", "space_group": "P6_3/mmc", "property": "band gap", "method": {"name": "HSE06, without phonons or spin–orbit coupling, but for the values that name the coupling", "program": "dft", "known_error": "In our tests on crystals other than halides to which it gave 4 to 6 eV, HSE06 missed 14 measured band gaps by 0.4 eV on average, nearly always too narrow, and 28 edges of absorption by as much, either way."}, "notes": ["The change that spin–orbit coupling makes to the gap is from HSE06 made self-consistent with it."], "values": {"band_gap_eV": 4.18, "gap_type": "direct", "valence_top_at": "M", "conduction_bottom_at": "M", "least_direct_gap_eV": 4.18, "band_gap_with_spin_orbit_eV": 3.93, "least_direct_gap_with_spin_orbit_eV": 3.93}, "structure": {"cell": {"a": 3.9, "c": 13.864}, "sites": [["Cs", "2c", "1/3", "2/3", 0.25], ["Ac", "2a", 0, 0, 0], ["O", "4f", "1/3", "2/3", 0.5878]], "relaxed_in": "r²SCAN", "starting_structure": "a guess, made by putting other elements into another crystal's structure, and relaxing or resizing it with learned potentials"}, "ground_state": {"method": "r²SCAN", "program": "dft", "energy_above_hull_meV_per_atom": 0, "band_gap_eV": 3.29, "band_gap_with_spin_orbit_eV": 3.06, "magnetic_order": "none"}, "run_times": {"this_property": ["HSE06 single point with band energies, 2 runs (8 atoms, 50 k-points): 14 s (bands at 1 k-point) and 33 s (bands at 5 k-points) on 16 vCPUs (Intel Xeon).", "HSE06+SOC single point with band energies (8 atoms, 50 k-points, bands at 1 k-point): 5.2 min on 32 vCPUs (Intel Xeon).", "Together these used 3.0 vCPU-hours."]}}